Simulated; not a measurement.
{"series": "Pairs of S on a site of Si with a defect between the sites in silicon, at the charge +1", "what_changes": "the partner", "about": "These values are gathered from the members' own records, and the series may have further members that aren't given here. A pair of members is compared in the methods that have both. The methods disagree on it if two put it in opposite orders, each by more than any stated margin, and it's otherwise too close to tell if one is within that margin. Signs are counted likewise. A percentage is null where the mean size is within the margin. Agreement between methods doesn't show that they're right.", "quantities": [{"quantity": "the relaxation volume with the Fermi level tied to the conduction band's edge, in Å³", "methods_and_checks": ["Plane-wave PAW DFT, from supercells' stresses, with each method on its own lattice. Against measurements, and as a share of their mean size, HSE06 missed the volumes of 12 dopants in Si, Ge, GaAs and diamond by 20% on average, the pressure shifts of 16 levels in Si, Ge, GaAs and InP by 19%, and the traceless dipoles of 6 defects in Si and diamond by 26%, with every clear sign right. Most of those levels' shifts are largely the band's own. No other host was checked, and so no oxide or nitride."], "members": [{"member": "an interstitial C", "HSE06": 3.2, "DD-r²SCAN": 3.6, "r²SCAN": 3.4}, {"member": "an interstitial Cl", "HSE06": 14.5, "DD-r²SCAN": 15.4, "r²SCAN": 15.6}, {"member": "an interstitial F", "HSE06": 8.5, "DD-r²SCAN": 8.7, "r²SCAN": 8.8}, {"member": "an interstitial H", "HSE06": 2.2, "DD-r²SCAN": 2.5, "r²SCAN": 2.5}, {"member": "an interstitial N", "HSE06": 7.7, "DD-r²SCAN": 7.9, "r²SCAN": 7.9}, {"member": "an interstitial Ni", "HSE06": 3.9, "DD-r²SCAN": 3.3, "r²SCAN": 3.1}, {"member": "an interstitial O", "HSE06": 10.4, "DD-r²SCAN": 10.3, "r²SCAN": 10.1}], "agreement": {"margin": 0.7, "all methods": {"on_each_member's_sign": {"agree": 7, "disagree": 0}, "on_each_pair's_order": {"agree": 19, "disagree": 0, "too_close_to_tell": 2}}, "DD-r²SCAN against HSE06": {"on_each_member's_sign": {"agree": 7, "disagree": 0}, "on_each_pair's_order": {"agree": 20, "disagree": 0, "too_close_to_tell": 1}, "mean_difference": 0.186, "mean_absolute_difference_as_percent_of_the_mean_size": 5.4, "mean_absolute_difference_in_changes_between_members_as_percent_of_their_mean_size": 10.0}, "r²SCAN against HSE06": {"on_each_member's_sign": {"agree": 7, "disagree": 0}, "on_each_pair's_order": {"agree": 19, "disagree": 0, "too_close_to_tell": 2}, "mean_difference": 0.143, "mean_absolute_difference_as_percent_of_the_mean_size": 6.3, "mean_absolute_difference_in_changes_between_members_as_percent_of_their_mean_size": 12.5}}}]}